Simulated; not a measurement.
{"series": "Pairs of an interstitial Si with a defect on a site of Si in silicon, at the charge 0", "what_changes": "the partner", "about": "These values are gathered from the members' own records, and the series may have further members that aren't given here. A pair of members is compared in the methods that have both. The methods disagree on it if two put it in opposite orders, each by more than any stated margin, and it's otherwise too close to tell if one is within that margin. Signs are counted likewise. A percentage is null where the mean size is within the margin. Agreement between methods doesn't show that they're right.", "quantities": [{"quantity": "the relaxation volume, in Å³", "methods_and_checks": ["Plane-wave PAW DFT, from supercells' stresses, with each method on its own lattice. Against measurements, and as a share of their mean size, HSE06 missed the volumes of 12 dopants in Si, Ge, GaAs and diamond by 20% on average, the pressure shifts of 16 levels in Si, Ge, GaAs and InP by 19%, and the traceless dipoles of 6 defects in Si and diamond by 26%, with every clear sign right. Most of those levels' shifts are largely the band's own. No other host was checked, and so no oxide or nitride."], "members": [{"member": "Bi on a site of Si", "HSE06": 26.2, "DD-r²SCAN": 27.2, "r²SCAN": 27.2}, {"member": "In on a site of Si", "HSE06": 20.1, "DD-r²SCAN": 20.3, "r²SCAN": 19.9}, {"member": "Sb on a site of Si", "HSE06": 23.6, "DD-r²SCAN": 24.5, "r²SCAN": 24.5}], "agreement": {"margin": 0.7, "all methods": {"on_each_member's_sign": {"agree": 3, "disagree": 0}, "on_each_pair's_order": {"agree": 3, "disagree": 0}}, "DD-r²SCAN against HSE06": {"on_each_member's_sign": {"agree": 3, "disagree": 0}, "on_each_pair's_order": {"agree": 3, "disagree": 0}, "mean_difference": 0.7, "mean_absolute_difference_as_percent_of_the_mean_size": 3.0, "mean_absolute_difference_in_changes_between_members_as_percent_of_their_mean_size": 13.1}, "r²SCAN against HSE06": {"on_each_member's_sign": {"agree": 3, "disagree": 0}, "on_each_pair's_order": {"agree": 3, "disagree": 0}, "mean_difference": 0.567, "mean_absolute_difference_as_percent_of_the_mean_size": 3.0, "mean_absolute_difference_in_changes_between_members_as_percent_of_their_mean_size": 19.7}}}]}